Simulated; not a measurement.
{"formula": "ZrPt5Si", "space_group": "P4/mmm", "property": "plasma frequency and Fermi velocity", "method": {"name": "r²SCAN", "program": "The DFT code and BoltzTraP2 26.3.1", "known_error": "In our tests on 28 metals, its plasma frequencies missed the measured ones by 13% in the median and were mostly too high, most of all in the magnets Fe and FeSn, at 1.7 and 2.6 times the measured."}, "notes": ["BoltzTraP2 interpolated the bands from 180 irreducible k-points. The sums over the Fermi surface are at 300 K, without spin–orbit coupling. The plasma frequency is Drude's, unscreened. All electrons are taken to have one mean free path λ, which isn't calculated. Correlations that make electrons heavier are left out."], "values": {"plasma_frequency_eV": 3.12, "rms_fermi_velocity_1e5_m_per_s": 5.66, "resistivity_times_mean_free_path_1e-16_ohm_m2": 36.0, "lowest_plasma_frequency_eV": 3.05, "highest_plasma_frequency_eV": 3.25, "resistivity_times_mean_free_path_along_best_axis_1e-16_ohm_m2": 29.1, "resistivity_times_mean_free_path_along_worst_axis_1e-16_ohm_m2": 40.9}, "structure": {"cell": {"a": 4.004, "c": 6.945}, "sites": [["Zr", "1a", 0, 0, 0], ["Pt", "1c", 0.5, 0.5, 0], ["Pt", "4i", 0, 0.5, 0.2909], ["Si", "1d", 0.5, 0.5, 0.5]], "relaxed_in": "r²SCAN", "starting_structure": "a guess, made by putting other elements into another crystal's structure, and relaxing or resizing it with learned potentials"}, "ground_state": {"method": "r²SCAN", "program": "dft", "energy_above_hull_meV_per_atom": 0, "magnetic_order": "none"}, "notes_on_the_results": {"notes": ["The plasma frequency is 3.05 eV in the ab plane and 3.25 along c, with a root mean square of 3.12. On their own k-mesh, these sums have 0.18 states per eV and atom at the Fermi level.", "The resistivity times λ is 40.9 × 10⁻¹⁶ Ω m² in the ab plane and 29.1 along c, with a harmonic mean of 36.0."]}, "run_times": {"this_property": ["r²SCAN single point with band energies, 2 runs (7 atoms, 384 k-points): 14 s (bands at 75 k-points) and 17 s (bands at 180 k-points) on 4 vCPUs (AMD EPYC).", "r²SCAN single point with band energies (7 atoms, 384 k-points, bands at 320 k-points): 12 s on 16 vCPUs (AMD EPYC).", "BoltzTraP2, band interpolation and Boltzmann transport, 2 runs (7 atoms, 6 bands): 16 s (75 irreducible k-points) and 18 s (180 irreducible k-points) on 4 vCPUs (Intel Xeon).", "Together these used 7.5 vCPU-minutes."]}}